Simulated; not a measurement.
{"series": "On surfaces of ZrF₄, a metal atom takes 1 TMEDA", "what_changes": "the face or the site", "about": "These values are gathered from the members' own records, and the series may have further members that aren't given here. A pair of members is compared in the methods that have both. The methods disagree on it if two put it in opposite orders, each by more than any stated margin, and it's otherwise too close to tell if one is within that margin. Signs are counted likewise. A percentage is null where the mean size is within the margin. Agreement between methods doesn't show that they're right.", "quantities": [{"quantity": "the energy to take up the last ligand, in eV", "methods_and_checks": ["A model of a step in thermal atomic layer etching. Materials and reagents are varied systematically, so this pair needn't be a known or workable etch. Each value is the energy of its equation's right side less the left, so a large positive one is a very unfavourable step. What isn't in square brackets is a gas. Each gas is the one written molecule, though some would condense or form dimers, as those of Al and Ga do strongly. Plane-wave PAW DFT, with no zero-point terms. Learned potentials proposed the structures, r²SCAN+rVV10 converged them, and any other method is a single point on those. RPBE has no dispersion term, so can put a state that dispersion binds, as it does a large adsorbed molecule, far too high. This sort of step hasn't been checked against measurements on surfaces. With two or more ligands on the atom, one search alone can miss a far lower form. "], "members": [{"member": "amorphous ZrF₄", "note": "[surface] + TMEDA → [Zr with 1 TMEDA]. TMEDA is tetramethylethylenediamine. Its own record lists a doubt.", "r²SCAN+rVV10": -2.66, "HSE06-D3(BJ)": -2.34, "rev-vdW-DF2": -2.14, "RPBE": 0.02, "ωB97M-V": -2.7}, {"member": "β-ZrF₄(-111)", "note": "[surface] + TMEDA → [Zr with 1 TMEDA]. TMEDA is tetramethylethylenediamine.", "r²SCAN+rVV10": -1.97, "HSE06-D3(BJ)": -1.69, "rev-vdW-DF2": -1.52, "ωB97M-V": -2.01}, {"member": "β-ZrF₄(100)", "note": "[surface] + TMEDA → [Zr with 1 TMEDA]. TMEDA is tetramethylethylenediamine.", "r²SCAN+rVV10": -2.15, "HSE06-D3(BJ)": -1.84, "rev-vdW-DF2": -1.67, "RPBE": 0.39, "ωB97M-V": -2.19}, {"member": "β-ZrF₄(100) with one added ZrF₄ unit", "note": "[surface] + TMEDA → [Zr with 1 TMEDA]. It starts from a rebuilt surface, 0.06 eV below the prepared one in r²SCAN+rVV10, in which the Zr atom has 6 F as neighbours. HSE06-D3(BJ), rev-vdW-DF2 and above all RPBE put the prepared surface below the rebuilt one, which shifts their values wherever only one side is rebuilt. With 1 TMEDA, 1 of the surface's own F has gone to a new site, and that state's energy includes this, on which the methods can differ much. TMEDA is tetramethylethylenediamine.", "r²SCAN+rVV10": -2.82, "HSE06-D3(BJ)": -2.73, "rev-vdW-DF2": -2.5, "ωB97M-V": -2.83}]}, {"quantity": "the energy for the atom to leave with its ligands, in eV", "methods_and_checks": ["A model of a step in thermal atomic layer etching. Materials and reagents are varied systematically, so this pair needn't be a known or workable etch. Each value is the energy of its equation's right side less the left, so a large positive one is a very unfavourable step. What isn't in square brackets is a gas. Each gas is the one written molecule, though some would condense or form dimers, as those of Al and Ga do strongly. Plane-wave PAW DFT, with no zero-point terms. Learned potentials proposed the structures, r²SCAN+rVV10 converged them, and any other method is a single point on those. RPBE has no dispersion term, so can put a state that dispersion binds, as it does a large adsorbed molecule, far too high. This sort of step hasn't been checked against measurements on surfaces. With two or more ligands on the atom, one search alone can miss a far lower form. "], "members": [{"member": "amorphous ZrF₄", "note": "[Zr with 1 TMEDA] → [vacancy] + ZrF₄(TMEDA). Its own record lists a doubt.", "r²SCAN+rVV10": 3.59, "HSE06-D3(BJ)": 3.24, "rev-vdW-DF2": 2.77, "ωB97M-V": 3.6}, {"member": "β-ZrF₄(-111)", "note": "[Zr with 1 TMEDA] → [vacancy] + ZrF₄(TMEDA).", "r²SCAN+rVV10": 2.68, "HSE06-D3(BJ)": 2.28, "rev-vdW-DF2": 1.78, "ωB97M-V": 2.68}, {"member": "β-ZrF₄(100)", "note": "[Zr with 1 TMEDA] → [vacancy] + ZrF₄(TMEDA).", "r²SCAN+rVV10": 3.56, "HSE06-D3(BJ)": 3.11, "rev-vdW-DF2": 2.47, "RPBE": -0.64, "ωB97M-V": 3.61}, {"member": "β-ZrF₄(100) with one added ZrF₄ unit", "note": "[Zr with 1 TMEDA] → [vacancy] + ZrF₄(TMEDA). It starts from a rebuilt surface, 0.06 eV below the prepared one in r²SCAN+rVV10, in which the Zr atom has 6 F as neighbours. HSE06-D3(BJ), rev-vdW-DF2 and above all RPBE put the prepared surface below the rebuilt one, which shifts their values wherever only one side is rebuilt. With 1 TMEDA, 1 of the surface's own F has gone to a new site, and that state's energy includes this, on which the methods can differ much.", "r²SCAN+rVV10": 2.88, "HSE06-D3(BJ)": 2.44, "rev-vdW-DF2": 1.95, "RPBE": -0.64, "ωB97M-V": 2.87}]}, {"quantity": "the energy of the whole removal from this site, in eV", "methods_and_checks": ["A model of a step in thermal atomic layer etching. Materials and reagents are varied systematically, so this pair needn't be a known or workable etch. Each value is the energy of its equation's right side less the left, so a large positive one is a very unfavourable step. What isn't in square brackets is a gas. Each gas is the one written molecule, though some would condense or form dimers, as those of Al and Ga do strongly. Plane-wave PAW DFT, with no zero-point terms. Learned potentials proposed the structures, r²SCAN+rVV10 converged them, and any other method is a single point on those. RPBE has no dispersion term, so can put a state that dispersion binds, as it does a large adsorbed molecule, far too high. This sort of step hasn't been checked against measurements on surfaces. With two or more ligands on the atom, one search alone can miss a far lower form. "], "members": [{"member": "amorphous ZrF₄", "note": "[surface] + TMEDA → [vacancy] + ZrF₄(TMEDA). Its own record lists a doubt.", "r²SCAN+rVV10": 0.93, "HSE06-D3(BJ)": 0.9, "ωB97M-V": 0.9}, {"member": "β-ZrF₄(-111)", "note": "[surface] + TMEDA → [vacancy] + ZrF₄(TMEDA).", "r²SCAN+rVV10": 0.7, "HSE06-D3(BJ)": 0.59, "rev-vdW-DF2": 0.26, "RPBE": -0.38, "ωB97M-V": 0.67}, {"member": "β-ZrF₄(100)", "note": "[surface] + TMEDA → [vacancy] + ZrF₄(TMEDA).", "r²SCAN+rVV10": 1.41, "HSE06-D3(BJ)": 1.27, "rev-vdW-DF2": 0.8, "RPBE": -0.25, "ωB97M-V": 1.42}, {"member": "β-ZrF₄(100) with one added ZrF₄ unit", "note": "[surface] + TMEDA → [vacancy] + ZrF₄(TMEDA). It starts from a rebuilt surface, 0.06 eV below the prepared one in r²SCAN+rVV10, in which the Zr atom has 6 F as neighbours. HSE06-D3(BJ), rev-vdW-DF2 and above all RPBE put the prepared surface below the rebuilt one, which shifts their values wherever only one side is rebuilt.", "r²SCAN+rVV10": 0.06, "ωB97M-V": 0.05}]}]}